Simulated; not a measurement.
{"material": "Pnma Bi₂S₃(100) on P6₃cm YInO₃(11-20)", "family": "junctions of semiconductors and insulators", "design": {"substrate": "YInO3", "film": "Bi2S3", "fit": 1}, "method": "One abrupt interface between two stoichiometric slabs in vacuum, at 0 K, with the film strained to the substrate. Indices are on the axes of each space group's standard setting. Each crystal was relaxed beforehand in r²SCAN+rVV10 in VASP. The learned potential PET-MAD ranked its faces and endings, and with D3 chose the arrangement, and but for magnetic metals and some other magnets set the film's thinning and inner displacements and each slab's far face, which DFT holds as they are. r²SCAN+rVV10 in our DFT code (PAW, 480 eV, dipole correction) relaxed up to 6 Å on each side of the interface, and the same atoms of each slab alone, for up to three pairs of endings. The values are those of the pair with the highest work of separation less the cost of its two cuts, which is the potential's less what the bare slabs gain in DFT. Band edges are those of the unstrained bulk crystals in HSE06, plus any spin–orbit shift, lined up by the atoms' potentials in each slab's middle, and followed to the interface along any field there. The spin–orbit shifts of Bi₂S₃ are HSE06's own, on that build. They're how far the whole zone's edges move, against the mean potential, when the coupling is turned on. The spin–orbit shifts of YInO₃ are from r²SCAN in VASP. For YInO₃, VASP's first run ended with a residual of over 0.02 in its density, so the shifts are a second's, which left the kinetic energy's density unmixed.", "check_against_measurements": {"summary": "The valence offsets were compared with published measurements on 103 pairs, whatever face was measured, and the conduction offsets on 40, many of them derived from measured gaps. They were 0.91 and 0.93 eV off (root mean square). Half of the valence offsets were within 0.38 eV, but 19 missed by over 1 eV, and the worst by 3.9 eV. Sorted afterwards, those with a face that is said to be made neutral by a partly filled plane, or with a warning of a field, did no better than predicting no change, and those with a gap of over 6 eV were about 1.2 eV off. The work and the dipole are unchecked. About a fifth of the library was added after this comparison: most of its magnets, ordered alloys and semimetals, every crystal of over 24 atoms, and those with Pr, Nd or a noble gas.", "properties": {"valence offset": {"bar": "missed, with a mean error in a change of 0.92 eV, against a bar of 0.35 and 1.76 for predicting no change", "least_change_taken_as_resolved": "0.95 eV"}, "conduction offset": {"bar": "missed, with a mean error in a change of 0.70 eV, against a bar of 0.35 and 1.42 for predicting no change", "least_change_taken_as_resolved": "0.95 eV"}}}, "warnings": ["Only those faces of YInO₃ that have small cells were tried, so it may have one of lower energy.", "Nothing tests how far the two crystals would react in time, or whether this interface could be grown. Other faces, endings or oxygen contents can give very different values."], "caution": "Some of these results are doubtful; see the notes after them.", "substrate": {"formula": "YInO3", "space_group": "P6_3cm", "lattice_lengths_A": [6.275, 6.275, 12.263], "face": "(11-20)", "cells_in_the_ending": 1, "outer_planes_before_relaxing": "In₃O₅, O at 0.4 Å, Y₆O₆ at 1.2 Å, In₃O₅ at 2.2 Å", "on_the_relaxed_bare_face": "each element's outermost atom lies at a depth of 0.0 Å for O, 0.2 Å for In and 1.2 Å for Y", "hse06_gap_eV": 3.57, "r2scan_rvv10_gap_without_spin_orbit_coupling_eV": 2.59, "spin_orbit_coupling_included": true, "bare_ionisation_energy_eV": 6.85, "bare_electron_affinity_eV": 3.28}, "film": {"formula": "Bi2S3", "space_group": "Pnma", "lattice_lengths_A": [11.379, 3.986, 11.102], "face": "(100)", "cells_in_the_ending": 1, "outer_planes_before_relaxing": "S, Bi at 0.6 Å, S at 1.0 Å, S at 1.9 Å", "on_the_relaxed_bare_face": "each element's outermost atom lies at a depth of 0.0 Å for S and 0.8 Å for Bi", "note": "The lattice lengths are the unstrained crystal's, and the bare levels the strained film's.", "hse06_gap_eV": 1.47, "r2scan_rvv10_gap_without_spin_orbit_coupling_eV": 1.64, "spin_orbit_coupling_included": true, "bare_ionisation_energy_eV": 6.14, "bare_electron_affinity_eV": 4.67}, "fit": "3 cells of Bi₂S₃(100) on 1 of YInO₃(11-20), with [001] along [1-100], in 133.3 Å² and 300 atoms; the film is strained by +2.5% and −2.1% in the plane and +0.1% along its normal", "values": {"valence_offset_eV": 0.86, "conduction_offset_eV": -1.24, "work_of_separation_J_per_m2": 0.52, "shortest_distance_across_A": 2.27, "interface_dipole_eV": 0.15, "alignment": "straddling (type I), with the lower conduction edge in Bi₂S₃ and the higher valence edge in Bi₂S₃"}, "standard_errors": {}, "definitions": {"valence_offset_eV": "The film's valence edge less the substrate's.", "conduction_offset_eV": "The film's conduction edge less the substrate's.", "work_of_separation_J_per_m2": "The energy to part the interface into two relaxed slabs, with the film still strained.", "shortest_distance_across_A": "The shortest distance between an atom of the substrate and one of the film.", "interface_dipole_eV": "How far joining raises the film's levels against the substrate's, from where a common vacuum level puts them."}, "search": ["the learned potential PET-MAD, with D3's dispersion, relaxed 32 placings, and has a work of separation of 0.55 J/m² for this one", "YInO₃ ends, before relaxing and in one cell of its face, in In₃O₅, O at 0.4 Å, Y₆O₆ at 1.2 Å, In₃O₅ at 2.2 Å", "Bi₂S₃ ends, before relaxing and in one cell of its face, in S, Bi at 0.6 Å, S at 1.0 Å, S at 1.9 Å"], "other_endings": [], "bonding": "shortest distance across 2.27 Å (Bi–O, the film's atom first); contacts within 1.17 times their covalent radii and 0.7 Å of both atoms' shortest: Bi–O 1.5 per nm² at 2.27–2.44 Å, S–In 1.5 per nm² at 2.62–2.79 Å, S–Y 1.5 per nm² at 2.98–3.07 Å", "structure": {"cell_A": [[10.869, 0.0, 0.0], [0.0, 12.263, 0.0], [0.0, 0.0, 56.0]], "symbols": "O O O In In In O O O Y Y Y Y Y Y O O O O O O O O O In In In O O O O O O In In In O O O Y Y Y Y Y Y O O O O O O O O O In In In O O O O O O In In In O O O Y Y Y Y Y Y O O O O O O O O O In In In O O O O O O In In In O O O Y Y Y Y Y Y O O O O O O O O O In In In O O O O O O In In In O O O Y Y Y Y Y Y O O O O O O O O O In In In O O O O O O In In In O O O Y Y Y Y Y Y O O O O O O O O O In In In O O O S Bi S S Bi Bi S S Bi S S Bi S S Bi Bi S S Bi S S Bi S S Bi Bi S S Bi S S Bi S S Bi Bi S S Bi S S Bi S S Bi Bi S S Bi S S Bi S S Bi Bi S S Bi S S Bi S S Bi Bi S S Bi S S Bi S S Bi Bi S S Bi S S Bi S S Bi Bi S S Bi S S Bi S S Bi Bi S S Bi S S Bi S S Bi Bi S S Bi S S Bi S S Bi Bi S S Bi S", "substrate_atoms": 180, "positions_from_the_learned_potential_A": [[0.0, 7.45, 7.14], [7.38, 11.36, 7.28], [3.5, 11.36, 7.28], [0.0, 9.47, 7.4], [7.25, 9.35, 7.4], [3.63, 9.35, 7.4], [7.14, 7.33, 7.32], [3.74, 7.34, 7.32], [0.0, 11.48, 7.43], [5.44, 12.05, 8.45], [5.44, 6.12, 8.37], [1.85, 0.36, 8.4], [9.1, 6.65, 8.4], [9.02, 0.36, 8.4], [1.78, 6.65, 8.4], [5.44, 3.82, 8.35], [5.44, 9.69, 8.45], [1.82, 2.72, 8.32], [9.07, 9.06, 8.45], [9.05, 2.72, 8.32], [1.81, 9.06, 8.44], [0.0, 5.35, 9.11], [3.85, 1.12, 9.27], [7.02, 1.12, 9.27], [3.62, 3.26, 9.22], [7.25, 3.26, 9.22], [0.0, 3.21, 9.21], [3.39, 5.39, 9.4], [7.48, 5.39, 9.4], [0.0, 1.06, 9.53], [5.44, 7.25, 10.26], [2.0, 11.48, 10.34], [8.87, 11.48, 10.34], [5.44, 9.35, 10.51], [1.82, 9.41, 10.5], [9.05, 9.41, 10.5], [1.63, 7.3, 10.53], [9.24, 7.3, 10.53], [5.44, 11.43, 10.63], [0.0, 12.23, 11.46], [0.0, 6.01, 11.45], [7.24, 0.44, 11.46], [3.61, 6.46, 11.46], [3.63, 0.44, 11.46], [7.26, 6.46, 11.46], [0.0, 3.62, 11.4], [0.0, 9.81, 11.47], [7.25, 2.94, 11.41], [3.62, 9.0, 11.48], [3.62, 2.94, 11.41], [7.25, 9.0, 11.48], [5.43, 5.33, 12.31], [9.21, 1.15, 12.41], [1.66, 1.15, 12.41], [9.06, 3.25, 12.5], [1.81, 3.25, 12.5], [5.43, 3.25, 12.5], [8.9, 5.33, 12.59], [1.97, 5.33, 12.59], [5.43, 1.15, 12.67], [0.0, 7.28, 13.37], [7.4, 11.46, 13.45], [3.46, 11.46, 13.45], [0.0, 9.38, 13.54], [7.25, 9.38, 13.54], [3.62, 9.38, 13.54], [7.1, 7.28, 13.63], [3.77, 7.28, 13.63], [0.0, 11.46, 13.73], [5.43, 12.2, 14.59], [5.43, 6.07, 14.59], [1.81, 0.37, 14.59], [9.06, 6.51, 14.59], [9.06, 0.37, 14.59], [1.81, 6.51, 14.59], [5.43, 3.65, 14.59], [5.43, 9.78, 14.59], [1.81, 2.91, 14.59], [9.06, 9.04, 14.59], [9.06, 2.91, 14.59], [1.81, 9.04, 14.59], [0.0, 5.33, 15.45], [3.77, 1.15, 15.55], [7.1, 1.15, 15.55], [3.62, 3.25, 15.63], [7.25, 3.25, 15.63], [0.0, 3.25, 15.63], [3.46, 5.33, 15.73], [7.4, 5.33, 15.73], [0.0, 1.15, 15.81], [5.43, 7.28, 16.51], [1.97, 11.46, 16.59], [8.9, 11.46, 16.59], [5.43, 9.38, 16.68], [1.81, 9.38, 16.68], [9.06, 9.38, 16.68], [1.66, 7.28, 16.77], [9.21, 7.28, 16.77], [5.43, 11.46, 16.86], [0.0, 12.2, 17.73], [0.0, 6.07, 17.73], [7.25, 0.37, 17.73], [3.62, 6.51, 17.73], [3.62, 0.37, 17.73], [7.25, 6.51, 17.73], [0.0, 3.65, 17.73], [0.0, 9.78, 17.73], [7.25, 2.91, 17.73], [3.62, 9.04, 17.73], [3.62, 2.91, 17.73], [7.25, 9.04, 17.73], [5.43, 5.33, 18.59], [9.21, 1.15, 18.69], [1.66, 1.15, 18.69], [9.06, 3.25, 18.77], [1.81, 3.25, 18.77], [5.43, 3.25, 18.77], [8.9, 5.33, 18.86], [1.97, 5.33, 18.86], [5.43, 1.15, 18.95], [0.0, 7.28, 19.64], [7.4, 11.46, 19.73], [3.46, 11.46, 19.73], [0.0, 9.38, 19.82], [7.25, 9.38, 19.82], [3.62, 9.38, 19.82], [7.1, 7.3, 19.89], [3.76, 7.29, 19.9], [0.01, 11.46, 19.98], [5.44, 12.15, 20.84], [5.43, 6.1, 20.85], [1.82, 0.34, 20.84], [9.06, 6.57, 20.85], [9.06, 0.34, 20.84], [1.8, 6.57, 20.86], [5.42, 3.68, 20.84], [5.43, 9.75, 20.91], [1.81, 2.9, 20.85], [9.06, 9.06, 20.89], [9.08, 2.89, 20.85], [1.81, 9.07, 20.92], [10.87, 5.3, 21.72], [3.8, 1.19, 21.78], [7.08, 1.16, 21.75], [3.61, 3.3, 21.84], [7.25, 3.28, 21.8], [0.0, 3.21, 21.89], [3.43, 5.36, 22.0], [7.41, 5.37, 21.95], [0.03, 1.11, 22.05], [5.4, 7.18, 22.8], [2.07, 11.52, 22.9], [8.84, 11.5, 22.85], [5.4, 9.35, 23.06], [1.81, 9.4, 23.1], [9.08, 9.41, 23.06], [1.59, 7.26, 23.07], [9.3, 7.29, 23.03], [5.41, 11.5, 23.18], [0.0, 12.26, 23.95], [10.85, 5.91, 23.9], [7.27, 0.44, 23.87], [3.55, 6.52, 23.93], [3.63, 0.5, 23.86], [7.33, 6.59, 23.9], [0.03, 3.55, 23.96], [0.01, 9.97, 23.97], [7.17, 2.87, 23.82], [3.62, 8.88, 24.05], [3.68, 2.95, 23.91], [7.24, 8.93, 23.93], [5.39, 5.4, 25.08], [9.19, 1.2, 24.76], [1.76, 1.19, 25.02], [8.99, 3.22, 24.98], [1.84, 3.22, 25.0], [5.49, 3.34, 24.91], [8.87, 5.23, 24.77], [1.99, 5.24, 25.07], [5.37, 1.25, 25.27], [2.07, 1.44, 48.86], [0.48, 11.66, 48.1], [4.95, 11.66, 47.89], [9.47, 1.44, 46.89], [3.76, 1.44, 46.68], [7.39, 11.66, 46.14], [1.47, 11.66, 45.76], [6.1, 1.44, 44.96], [10.6, 1.44, 44.53], [8.85, 11.66, 43.9], [3.38, 1.44, 43.07], [5.11, 11.67, 42.46], [0.67, 11.65, 42.01], [6.86, 1.44, 41.19], [1.91, 1.43, 40.79], [9.01, 11.66, 40.49], [4.06, 11.65, 40.08], [10.26, 1.44, 39.26], [5.81, 1.41, 38.81], [7.54, 11.64, 38.21], [2.11, 1.42, 37.37], [0.37, 11.63, 36.77], [4.82, 11.65, 36.31], [9.49, 1.43, 35.5], [3.57, 1.44, 35.09], [7.35, 11.64, 34.79], [1.42, 11.65, 34.38], [6.1, 1.43, 33.56], [10.55, 1.45, 33.12], [8.81, 11.66, 32.51], [3.44, 1.21, 31.62], [5.2, 11.39, 31.04], [0.64, 11.48, 30.6], [7.01, 1.2, 29.98], [2.0, 1.24, 29.38], [9.21, 11.47, 28.95], [3.99, 11.38, 28.66], [10.34, 1.37, 27.8], [5.82, 1.04, 27.49], [7.53, 11.4, 26.65], [2.07, 9.61, 48.86], [0.48, 7.57, 48.1], [4.95, 7.57, 47.89], [9.47, 9.61, 46.89], [3.76, 9.61, 46.68], [7.39, 7.57, 46.14], [1.47, 7.57, 45.76], [6.1, 9.61, 44.96], [10.6, 9.61, 44.53], [8.85, 7.57, 43.9], [3.38, 9.62, 43.07], [5.11, 7.58, 42.46], [0.67, 7.56, 42.01], [6.86, 9.61, 41.19], [1.91, 9.61, 40.79], [9.01, 7.57, 40.49], [4.06, 7.56, 40.08], [10.26, 9.61, 39.26], [5.81, 9.59, 38.81], [7.54, 7.55, 38.21], [2.11, 9.6, 37.37], [0.37, 7.54, 36.77], [4.82, 7.57, 36.31], [9.49, 9.61, 35.5], [3.57, 9.61, 35.09], [7.35, 7.56, 34.79], [1.42, 7.56, 34.38], [6.1, 9.61, 33.56], [10.55, 9.62, 33.12], [8.81, 7.58, 32.51], [3.4, 9.41, 31.69], [5.21, 7.25, 31.04], [0.68, 7.33, 30.62], [6.9, 9.44, 29.69], [1.97, 9.43, 29.46], [9.24, 7.37, 29.03], [4.01, 7.42, 28.64], [10.36, 9.41, 27.72], [5.9, 9.42, 27.32], [7.54, 7.41, 26.77], [2.07, 5.53, 48.86], [0.48, 3.48, 48.1], [4.95, 3.48, 47.89], [9.47, 5.53, 46.89], [3.76, 5.52, 46.68], [7.39, 3.48, 46.14], [1.47, 3.48, 45.76], [6.1, 5.53, 44.96], [10.6, 5.52, 44.53], [8.85, 3.48, 43.9], [3.38, 5.53, 43.07], [5.11, 3.49, 42.46], [0.67, 3.48, 42.01], [6.86, 5.52, 41.19], [1.91, 5.52, 40.79], [9.01, 3.48, 40.49], [4.06, 3.48, 40.08], [10.26, 5.53, 39.26], [5.81, 5.5, 38.81], [7.54, 3.46, 38.21], [2.11, 5.51, 37.37], [0.37, 3.46, 36.77], [4.82, 3.48, 36.31], [9.49, 5.52, 35.5], [3.57, 5.52, 35.09], [7.35, 3.47, 34.79], [1.42, 3.48, 34.38], [6.1, 5.52, 33.56], [10.55, 5.53, 33.12], [8.81, 3.49, 32.51], [3.44, 5.31, 31.61], [5.28, 3.16, 30.91], [0.75, 3.29, 30.65], [6.95, 5.38, 29.92], [2.01, 5.34, 29.37], [9.25, 3.28, 29.24], [4.0, 3.24, 28.54], [10.33, 5.26, 27.8], [5.81, 5.53, 27.47], [7.32, 3.26, 27.0]], "relaxed_positions_A": [[0.0, 7.45, 7.14], [7.38, 11.36, 7.28], [3.5, 11.36, 7.28], [0.0, 9.47, 7.4], [7.25, 9.35, 7.4], [3.63, 9.35, 7.4], [7.14, 7.33, 7.32], [3.74, 7.34, 7.32], [0.0, 11.48, 7.43], [5.44, 12.05, 8.45], [5.44, 6.12, 8.37], [1.85, 0.36, 8.4], [9.1, 6.65, 8.4], [9.02, 0.36, 8.4], [1.78, 6.65, 8.4], [5.44, 3.82, 8.35], [5.44, 9.69, 8.45], [1.82, 2.72, 8.32], [9.07, 9.06, 8.45], [9.05, 2.72, 8.32], [1.81, 9.06, 8.44], [0.0, 5.35, 9.11], [3.85, 1.12, 9.27], [7.02, 1.12, 9.27], [3.62, 3.26, 9.22], [7.25, 3.26, 9.22], [0.0, 3.21, 9.21], [3.39, 5.39, 9.4], [7.48, 5.39, 9.4], [0.0, 1.06, 9.53], [5.44, 7.25, 10.26], [2.0, 11.48, 10.34], [8.87, 11.48, 10.34], [5.44, 9.35, 10.51], [1.82, 9.41, 10.5], [9.05, 9.41, 10.5], [1.63, 7.3, 10.53], [9.24, 7.3, 10.53], [5.44, 11.43, 10.63], [0.0, 12.23, 11.46], [0.0, 6.01, 11.45], [7.24, 0.44, 11.46], [3.61, 6.46, 11.46], [3.63, 0.44, 11.46], [7.26, 6.46, 11.46], [0.0, 3.62, 11.4], [0.0, 9.81, 11.47], [7.25, 2.94, 11.41], [3.62, 9.0, 11.48], [3.62, 2.94, 11.41], [7.25, 9.0, 11.48], [5.43, 5.33, 12.31], [9.21, 1.15, 12.41], [1.66, 1.15, 12.41], [9.06, 3.25, 12.5], [1.81, 3.25, 12.5], [5.43, 3.25, 12.5], [8.9, 5.33, 12.59], [1.97, 5.33, 12.59], [5.43, 1.15, 12.67], [0.0, 7.28, 13.37], [7.4, 11.46, 13.45], [3.46, 11.46, 13.45], [0.0, 9.38, 13.54], [7.25, 9.38, 13.54], [3.62, 9.38, 13.54], [7.1, 7.28, 13.63], [3.77, 7.28, 13.63], [0.0, 11.46, 13.73], [5.43, 12.2, 14.59], [5.43, 6.07, 14.59], [1.81, 0.37, 14.59], [9.06, 6.51, 14.59], [9.06, 0.37, 14.59], [1.81, 6.51, 14.59], [5.43, 3.65, 14.59], [5.43, 9.78, 14.59], [1.81, 2.91, 14.59], [9.06, 9.04, 14.59], [9.06, 2.91, 14.59], [1.81, 9.04, 14.59], [0.0, 5.33, 15.45], [3.77, 1.15, 15.55], [7.1, 1.15, 15.55], [3.62, 3.25, 15.63], [7.25, 3.25, 15.63], [0.0, 3.25, 15.63], [3.46, 5.33, 15.73], [7.4, 5.33, 15.73], [0.0, 1.15, 15.81], [5.43, 7.28, 16.51], [1.97, 11.46, 16.59], [8.9, 11.46, 16.59], [5.43, 9.38, 16.68], [1.81, 9.38, 16.68], [9.06, 9.38, 16.68], [1.66, 7.28, 16.77], [9.21, 7.28, 16.77], [5.43, 11.46, 16.86], [0.0, 12.2, 17.73], [0.0, 6.07, 17.73], [7.25, 0.37, 17.73], [3.62, 6.51, 17.73], [3.62, 0.37, 17.73], [7.25, 6.51, 17.73], [0.0, 3.65, 17.73], [0.0, 9.78, 17.73], [7.25, 2.91, 17.73], [3.62, 9.04, 17.73], [3.62, 2.91, 17.73], [7.25, 9.04, 17.73], [5.43, 5.33, 18.59], [9.21, 1.15, 18.69], [1.66, 1.15, 18.69], [9.06, 3.25, 18.77], [1.81, 3.25, 18.77], [5.43, 3.25, 18.77], [8.9, 5.33, 18.86], [1.97, 5.33, 18.86], [5.43, 1.15, 18.95], [0.0, 7.28, 19.64], [7.4, 11.46, 19.73], [3.46, 11.46, 19.73], [0.0, 9.38, 19.82], [7.25, 9.38, 19.82], [3.62, 9.38, 19.82], [7.1, 7.29, 19.89], [3.76, 7.29, 19.89], [0.01, 11.46, 19.97], [5.44, 12.16, 20.84], [5.43, 6.11, 20.85], [1.82, 0.33, 20.84], [9.06, 6.56, 20.85], [9.06, 0.34, 20.84], [1.8, 6.56, 20.86], [5.42, 3.69, 20.84], [5.43, 9.76, 20.91], [1.81, 2.89, 20.85], [9.06, 9.07, 20.89], [9.08, 2.88, 20.85], [1.81, 9.07, 20.92], [10.87, 5.3, 21.72], [3.8, 1.19, 21.78], [7.08, 1.16, 21.74], [3.61, 3.29, 21.84], [7.26, 3.29, 21.8], [0.0, 3.21, 21.88], [3.43, 5.36, 21.99], [7.41, 5.37, 21.95], [0.03, 1.11, 22.04], [5.41, 7.18, 22.8], [2.07, 11.52, 22.89], [8.83, 11.51, 22.84], [5.4, 9.36, 23.07], [1.81, 9.4, 23.1], [9.07, 9.41, 23.07], [1.59, 7.26, 23.06], [9.3, 7.29, 23.02], [5.41, 11.5, 23.18], [0.01, 12.27, 23.95], [10.85, 5.92, 23.9], [7.27, 0.44, 23.87], [3.55, 6.52, 23.92], [3.63, 0.49, 23.86], [7.33, 6.58, 23.9], [0.03, 3.55, 23.95], [0.01, 9.99, 23.95], [7.16, 2.88, 23.83], [3.62, 8.88, 24.06], [3.69, 2.95, 23.92], [7.23, 8.92, 23.94], [5.39, 5.41, 25.07], [9.19, 1.21, 24.75], [1.75, 1.19, 24.99], [9.0, 3.22, 24.97], [1.84, 3.22, 24.99], [5.48, 3.35, 24.91], [8.88, 5.24, 24.77], [1.99, 5.24, 25.06], [5.37, 1.24, 25.28], [2.04, 1.43, 48.86], [0.46, 11.64, 48.1], [4.92, 11.65, 47.89], [9.44, 1.43, 46.89], [3.74, 1.43, 46.68], [7.37, 11.64, 46.14], [1.45, 11.65, 45.76], [6.08, 1.43, 44.96], [10.58, 1.42, 44.53], [8.82, 11.65, 43.9], [3.35, 1.43, 43.07], [5.09, 11.66, 42.46], [0.64, 11.64, 42.01], [6.84, 1.43, 41.2], [1.89, 1.42, 40.79], [8.98, 11.64, 40.49], [4.04, 11.64, 40.08], [10.23, 1.43, 39.26], [5.78, 1.4, 38.81], [7.52, 11.63, 38.21], [2.08, 1.41, 37.37], [0.34, 11.62, 36.77], [4.79, 11.64, 36.31], [9.47, 1.42, 35.5], [3.55, 1.43, 35.09], [7.32, 11.63, 34.79], [1.4, 11.64, 34.38], [6.08, 1.42, 33.57], [10.52, 1.44, 33.12], [8.79, 11.65, 32.51], [3.44, 1.21, 31.64], [5.2, 11.36, 31.03], [0.63, 11.47, 30.61], [7.02, 1.19, 30.0], [2.0, 1.24, 29.42], [9.21, 11.46, 28.94], [3.98, 11.38, 28.65], [10.34, 1.35, 27.8], [5.83, 1.05, 27.49], [7.55, 11.41, 26.64], [2.04, 9.6, 48.86], [0.46, 7.56, 48.1], [4.92, 7.56, 47.89], [9.44, 9.6, 46.89], [3.74, 9.6, 46.68], [7.37, 7.56, 46.14], [1.45, 7.56, 45.76], [6.08, 9.6, 44.96], [10.58, 9.6, 44.53], [8.82, 7.56, 43.9], [3.35, 9.61, 43.07], [5.09, 7.57, 42.46], [0.64, 7.55, 42.01], [6.84, 9.6, 41.2], [1.89, 9.6, 40.79], [8.98, 7.56, 40.49], [4.04, 7.55, 40.08], [10.23, 9.6, 39.26], [5.78, 9.58, 38.81], [7.52, 7.54, 38.21], [2.08, 9.58, 37.37], [0.34, 7.53, 36.77], [4.79, 7.55, 36.31], [9.47, 9.6, 35.5], [3.55, 9.6, 35.09], [7.32, 7.54, 34.79], [1.4, 7.55, 34.38], [6.08, 9.6, 33.57], [10.52, 9.61, 33.12], [8.79, 7.56, 32.51], [3.39, 9.41, 31.71], [5.2, 7.23, 31.06], [0.67, 7.33, 30.63], [6.89, 9.44, 29.7], [1.96, 9.43, 29.48], [9.22, 7.36, 29.01], [4.0, 7.41, 28.66], [10.38, 9.4, 27.73], [5.94, 9.42, 27.3], [7.55, 7.4, 26.75], [2.04, 5.51, 48.86], [0.46, 3.47, 48.1], [4.92, 3.47, 47.89], [9.44, 5.52, 46.89], [3.74, 5.51, 46.68], [7.37, 3.47, 46.14], [1.45, 3.47, 45.76], [6.08, 5.51, 44.96], [10.58, 5.51, 44.53], [8.82, 3.47, 43.9], [3.35, 5.52, 43.07], [5.09, 3.48, 42.46], [0.64, 3.47, 42.01], [6.84, 5.51, 41.2], [1.89, 5.51, 40.79], [8.98, 3.47, 40.49], [4.04, 3.47, 40.08], [10.23, 5.52, 39.26], [5.78, 5.49, 38.81], [7.52, 3.45, 38.21], [2.08, 5.5, 37.37], [0.34, 3.45, 36.77], [4.79, 3.47, 36.31], [9.47, 5.51, 35.5], [3.55, 5.51, 35.09], [7.32, 3.46, 34.79], [1.4, 3.47, 34.38], [6.08, 5.51, 33.57], [10.52, 5.52, 33.12], [8.79, 3.48, 32.51], [3.44, 5.3, 31.64], [5.29, 3.13, 30.93], [0.73, 3.28, 30.68], [6.95, 5.38, 29.94], [2.01, 5.35, 29.41], [9.24, 3.28, 29.23], [4.0, 3.24, 28.55], [10.34, 5.26, 27.81], [5.81, 5.53, 27.48], [7.33, 3.27, 27.0]], "largest_force_eV_per_A": 0.017}, "notes_on_the_results": {"warnings": ["The comparison with measurements had no search of the whole zone, and took every spin–orbit shift from r²SCAN, so it doesn't test how the edges of Bi₂S₃ are found here."]}, "run_times": ["structure search with the learned potential PET-MAD and D3 (300 atoms): 1,043 s on 16 vCPUs (AMD EPYC).", "r²SCAN+rVV10 potentials and edges of a bulk crystal in our DFT code, 2 runs (20 to 30 atoms): 10 to 14 s each on 16 vCPUs (Intel Xeon).", "HSE06 band edges of a bulk crystal in our DFT code, 2 runs (20 to 30 atoms): 10 to 16 s each on 60 vCPUs (AMD EPYC).", "r²SCAN+rVV10 relaxation of a slab in our DFT code, 3 runs (120 to 300 atoms): 69 to 1,547 s each on 16 vCPUs (AMD EPYC, Intel Xeon).", "r²SCAN+rVV10 single point of a slab in our DFT code, 3 runs (120 to 300 atoms): 54 to 608 s each on 16 vCPUs (Intel Xeon).", "HSE06 band edges of YInO₃, at listed points and over the zone, in our DFT code (30 atoms): 38 s on 16 vCPUs (AMD EPYC).", "HSE06 band edges of Bi₂S₃, at listed points and over the zone, in our DFT code (20 atoms): 26 s on 16 vCPUs (AMD EPYC).", "HSE06 band edges of Bi₂S₃ over the zone, without and with spin–orbit coupling, each started from r²SCAN, in our DFT code (20 atoms): 191 s on 16 vCPUs (Intel Xeon)."]}